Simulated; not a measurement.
{"material": "P2₁/m Nb₂Se₃(10-1) on P2₁/c HfO₂(10-1)", "family": "metals on semiconductors and insulators", "design": {"substrate": "HfO2", "film": "Nb2Se3", "fit": 1}, "method": "One abrupt interface between two stoichiometric slabs in vacuum, at 0 K, with the film strained to the substrate. Indices are on the axes of each space group's standard setting. Each crystal was relaxed beforehand in r²SCAN+rVV10 in VASP. The learned potential PET-MAD ranked its faces and endings, and with D3 chose the arrangement, and but for magnetic metals and some other magnets set the film's thinning and inner displacements and each slab's far face, which DFT holds as they are. r²SCAN+rVV10 in our DFT code (PAW, 480 eV, dipole correction) relaxed up to 6 Å on each side of the interface, and the same atoms of each slab alone, for up to three pairs of endings. The values are those of the pair with the highest work of separation less the cost of its two cuts, which is the potential's less what the bare slabs gain in DFT. Band edges are those of the unstrained bulk crystals in HSE06, plus any spin–orbit shift from r²SCAN in VASP, lined up by the atoms' potentials in each slab's middle, and followed to the interface along any field there.", "check_against_measurements": {"summary": "The barriers were compared with published measurements on 249 pairs, whatever face was measured and with a pair's two barriers related by its measured gap, and were 0.45 eV off for electrons and 0.53 for holes (root mean square), with the largest misses on wide gaps. Their differences between two substrates under one metal beat predicting none, though for electrons only narrowly without the gaps of over 5 eV, but those between two metals on one substrate didn't: they were 0.44 eV off against 0.38, though 70% of those measured at 0.2 eV or more had the right sign. The works were compared with those of 62 pairs, mostly from liquid drops on ceramics or glass and then raised by 28% (the median by which the solid metals' calculated surface energies exceed their liquids' measured surface tensions), and were 0.76 J/m² too high on average, most of all on nitrides, SiC and diamond, and their differences were worse than predicting none (1.04 against 0.54 J/m²). The dipole is unchecked. Where two metals' barriers were calculated to differ by 0.65 eV or more, the measured difference was typically a third of that, so a ranking of metals is the calculation's, and may not hold in real contacts. The 25 electron barriers that were calculated at 0.6 eV or less, with 1.5 eV or more for holes, were 0.5 eV too low on average. About a fifth of the library was added after this comparison: most of its magnets, ordered alloys and semimetals, every crystal of over 24 atoms, and those with Pr, Nd or a noble gas. Eleven electron barriers with those metals, seven of them Cr's, were then 0.77 eV off, or 0.43 without Cr on BN, which was 2.2 eV too low. Three more were stopped unfinished.", "properties": {"electron barrier": {"bar": "missed, with an error in a change of substrate of 0.63 eV, against a bar of 0.40 and 1.31 for predicting no change", "least_change_taken_as_resolved": "0.65 eV"}, "hole barrier": {"bar": "missed, with an error in a change of substrate of 0.80 eV, against a bar of 0.40 and 1.71 for predicting no change", "least_change_taken_as_resolved": "0.8 eV"}}, "failed": {"a barrier's change between two metals on one substrate": "an error of 0.44 eV, against a bar of 0.40 and 0.38 for predicting no change", "work of separation": "an error in a change of 1.04 J/m², against a bar of 0.45 and 0.54 for predicting no change"}}, "known_limit": "Against measurements of liquid metals on crystals with a gap, this method's works of separation did worse than predicting no change. They are those of ideal, clean faces, and can be many times the measured ones, above all on diamond, SiC and nitrides.", "warnings": ["Nothing tests how far the two crystals would react in time, or whether this interface could be grown. Other faces, endings or oxygen contents can give very different values."], "caution": "Some of these results are doubtful; see the notes after them.", "substrate": {"formula": "HfO2", "space_group": "P2_1/c", "lattice_lengths_A": [5.093, 5.17, 5.267], "face": "(10-1)", "cells_in_the_ending": 1, "outer_planes_before_relaxing": "O, HfO at 0.7 Å, HfO at 1.1 Å, O₂ at 1.9 Å (the cut goes through a plane of O₂, and leaves it partly filled, with O)", "on_the_relaxed_bare_face": "each element's outermost atom lies at a depth of 0.0 Å for O and 1.0 Å for Hf", "hse06_gap_eV": 5.67, "r2scan_rvv10_gap_without_spin_orbit_coupling_eV": 4.57, "spin_orbit_coupling_included": true, "bare_ionisation_energy_eV": 7.58, "bare_electron_affinity_eV": 1.92}, "film": {"formula": "Nb2Se3", "space_group": "P2_1/m", "lattice_lengths_A": [6.554, 3.453, 9.237], "face": "(10-1)", "cells_in_the_ending": 1, "outer_planes_before_relaxing": "Se₂, NbSe at 0.6 Å, Nb₂ at 1.8 Å, NbSe at 3.1 Å", "on_the_relaxed_bare_face": "each element's outermost atom lies at a depth of 0.0 Å for Se and 1.0 Å for Nb", "note": "The lattice lengths are the unstrained crystal's, and the bare levels the strained film's.", "bare_work_function_eV": 4.83}, "fit": "2 cells of Nb₂Se₃(10-1) on 2 of HfO₂(10-1), with [010] along [101], in 69.3 Å² and 160 atoms; the film is strained by +3.8% and −3.0% in the plane and −0.1% along its normal", "values": {"electron_barrier_eV": 2.43, "hole_barrier_eV": 3.24, "work_of_separation_J_per_m2": 0.6, "shortest_distance_across_A": 2.17, "interface_dipole_eV": 0.48}, "standard_errors": {}, "definitions": {"electron_barrier_eV": "The substrate's conduction edge less the Fermi level.", "hole_barrier_eV": "The Fermi level less the substrate's valence edge.", "work_of_separation_J_per_m2": "The energy to part the interface into two relaxed slabs, with the film still strained.", "shortest_distance_across_A": "The shortest distance between an atom of the substrate and one of the film.", "interface_dipole_eV": "How far joining raises the film's levels against the substrate's, from where a common vacuum level puts them."}, "search": ["the learned potential PET-MAD, with D3's dispersion, relaxed 32 placings, and has a work of separation of 0.68 J/m² for this one", "HfO₂ ends, before relaxing and in one cell of its face, in O, HfO at 0.7 Å, HfO at 1.1 Å, O₂ at 1.9 Å (the cut goes through a plane of O₂, and leaves it partly filled, with O)", "Nb₂Se₃ ends, before relaxing and in one cell of its face, in Se₂, NbSe at 0.6 Å, Nb₂ at 1.8 Å, NbSe at 3.1 Å"], "other_endings": [], "bonding": "shortest distance across 2.17 Å (Nb–O, the film's atom first); contacts within 1.17 times their covalent radii and 0.7 Å of both atoms' shortest: Nb–O 1.4 per nm² at 2.17 Å, Se–Hf 4.3 per nm² at 2.84–2.98 Å", "structure": {"cell_A": [[0.0, 6.701, 0.0], [-10.341, 0.0, 0.0], [0.0, 0.0, 44.8]], "symbols": "O Hf O O Hf O O Hf O O Hf O O Hf O O Hf O O Hf O O Hf O O Hf O O Hf O O Hf O O Hf O O Hf O O Hf O O Hf O O Hf O O Hf O O Hf O O Hf O O Hf O O Hf O O Hf O O Hf O O Hf O O Hf O O Hf O O Hf O O Hf O O Hf O O Hf O O Hf O O Hf O O Hf O O Hf O O Hf O O Hf O O Hf O O Hf O O Hf O O Hf O Se Se Se Nb Nb Nb Nb Se Se Se Se Se Se Nb Nb Nb Nb Se Se Se Se Se Se Nb Nb Nb Nb Se Se Se Se Se Se Nb Nb Nb Nb Se Se Se", "substrate_atoms": 120, "positions_from_the_learned_potential_A": [[-0.41, 5.87, 6.88], [-0.17, 0.94, 7.82], [-1.22, 2.89, 7.79], [-3.94, 2.55, 8.0], [-5.08, 4.4, 8.2], [-4.2, 6.37, 8.84], [-1.67, 0.72, 9.05], [-2.43, 2.69, 9.49], [-1.32, 4.68, 9.69], [-3.84, 4.21, 10.03], [-2.79, 6.15, 10.24], [-3.46, 1.39, 10.77], [-0.88, 2.51, 10.96], [-0.22, 4.4, 11.61], [-1.24, 6.39, 11.76], [-3.92, 5.92, 12.03], [-4.96, 1.22, 12.14], [-4.32, 3.14, 12.8], [-1.74, 4.24, 12.96], [-2.37, 6.17, 13.6], [-1.33, 1.45, 13.74], [-3.84, 0.97, 14.0], [-2.8, 2.94, 14.14], [-3.43, 4.88, 14.78], [-0.85, 5.98, 14.94], [-0.21, 1.21, 15.57], [-1.25, 3.19, 15.71], [-3.92, 2.71, 15.97], [-4.96, 4.68, 16.12], [-4.32, 6.62, 16.75], [-1.74, 1.02, 16.91], [-2.37, 2.96, 17.55], [-1.33, 4.93, 17.69], [-3.84, 4.45, 17.95], [-2.8, 6.43, 18.09], [-3.43, 1.66, 18.72], [-0.85, 2.76, 18.89], [-0.21, 4.7, 19.52], [-1.25, 6.67, 19.66], [-3.92, 6.19, 19.92], [-4.96, 1.47, 20.06], [-4.32, 3.4, 20.7], [-1.74, 4.5, 20.86], [-2.4, 6.44, 21.51], [-1.34, 1.72, 21.64], [-3.83, 1.26, 21.93], [-2.81, 3.26, 22.06], [-3.49, 5.12, 22.68], [-0.94, 6.29, 22.93], [-0.23, 1.48, 23.46], [-1.27, 3.41, 23.63], [-3.88, 3.01, 24.06], [-4.97, 4.98, 24.22], [-4.13, 0.2, 24.6], [-1.49, 1.4, 25.1], [-2.43, 3.33, 25.53], [-1.37, 5.17, 25.5], [-3.77, 4.82, 26.07], [-2.7, 0.01, 25.95], [-3.32, 1.87, 26.84], [-5.58, 5.87, 6.88], [-5.34, 0.94, 7.82], [-6.39, 2.89, 7.79], [-9.11, 2.55, 8.0], [-10.25, 4.4, 8.2], [-9.37, 6.37, 8.84], [-6.84, 0.72, 9.05], [-7.6, 2.69, 9.49], [-6.49, 4.68, 9.69], [-9.01, 4.21, 10.03], [-7.96, 6.15, 10.24], [-8.63, 1.39, 10.77], [-6.05, 2.51, 10.96], [-5.39, 4.4, 11.61], [-6.41, 6.39, 11.76], [-9.09, 5.92, 12.03], [-10.13, 1.22, 12.14], [-9.49, 3.14, 12.8], [-6.91, 4.24, 12.96], [-7.54, 6.17, 13.6], [-6.5, 1.45, 13.74], [-9.01, 0.97, 14.0], [-7.97, 2.94, 14.14], [-8.6, 4.88, 14.78], [-6.02, 5.98, 14.94], [-5.38, 1.21, 15.57], [-6.42, 3.19, 15.71], [-9.09, 2.71, 15.97], [-10.13, 4.68, 16.12], [-9.49, 6.62, 16.75], [-6.91, 1.02, 16.91], [-7.54, 2.96, 17.55], [-6.5, 4.93, 17.69], [-9.01, 4.45, 17.95], [-7.97, 6.43, 18.09], [-8.6, 1.66, 18.72], [-6.02, 2.76, 18.89], [-5.38, 4.7, 19.52], [-6.42, 6.67, 19.66], [-9.09, 6.19, 19.92], [-10.13, 1.47, 20.06], [-9.49, 3.4, 20.7], [-6.91, 4.5, 20.86], [-7.54, 6.42, 21.52], [-6.49, 1.68, 21.66], [-9.01, 1.23, 21.89], [-7.96, 3.2, 22.01], [-8.65, 5.1, 22.63], [-6.07, 6.25, 22.98], [-5.35, 1.48, 23.48], [-6.4, 3.41, 23.6], [-9.05, 2.92, 23.86], [-10.17, 4.94, 24.05], [-9.36, 0.18, 24.51], [-6.63, 1.27, 25.02], [-7.65, 3.21, 25.36], [-6.52, 5.04, 25.64], [-9.0, 4.7, 25.69], [-7.94, 6.62, 25.84], [-8.43, 1.79, 26.55], [-9.35, 5.29, 37.76], [-2.41, 0.27, 37.92], [-5.52, 5.29, 37.38], [-7.42, 0.27, 36.95], [-0.49, 0.26, 36.24], [-3.0, 5.29, 36.05], [-6.38, 5.29, 34.89], [-8.33, 0.26, 34.63], [-1.07, 5.29, 34.41], [-4.3, 0.26, 34.27], [-6.45, 5.29, 32.1], [-9.88, 0.29, 31.78], [-2.55, 5.27, 31.48], [-4.48, 0.25, 31.2], [-7.8, 0.05, 30.4], [-0.11, 5.16, 30.05], [-3.53, 5.22, 29.12], [-5.44, 0.21, 28.77], [-8.55, 5.4, 28.39], [-1.47, 0.21, 28.5], [-9.35, 1.94, 37.76], [-2.41, 3.62, 37.92], [-5.52, 1.94, 37.38], [-7.42, 3.62, 36.95], [-0.49, 3.61, 36.24], [-3.0, 1.94, 36.05], [-6.38, 1.94, 34.89], [-8.33, 3.61, 34.63], [-1.07, 1.94, 34.41], [-4.3, 3.61, 34.27], [-6.5, 1.94, 31.97], [-9.77, 3.62, 31.95], [-2.59, 1.94, 31.44], [-4.49, 3.61, 31.21], [-7.8, 3.88, 30.32], [-0.2, 2.15, 30.08], [-3.51, 1.93, 28.99], [-5.47, 3.6, 28.8], [-8.46, 1.95, 28.87], [-1.45, 3.62, 28.35]], "relaxed_positions_A": [[-0.41, 5.87, 6.88], [-0.17, 0.94, 7.82], [-1.22, 2.89, 7.79], [-3.94, 2.55, 8.0], [-5.08, 4.4, 8.2], [-4.2, 6.37, 8.84], [-1.67, 0.72, 9.05], [-2.43, 2.69, 9.49], [-1.32, 4.68, 9.69], [-3.84, 4.21, 10.03], [-2.79, 6.15, 10.24], [-3.46, 1.39, 10.77], [-0.88, 2.51, 10.96], [-0.22, 4.4, 11.61], [-1.24, 6.39, 11.76], [-3.92, 5.92, 12.03], [-4.96, 1.22, 12.14], [-4.32, 3.14, 12.8], [-1.74, 4.24, 12.96], [-2.37, 6.17, 13.6], [-1.33, 1.45, 13.74], [-3.84, 0.97, 14.0], [-2.8, 2.94, 14.14], [-3.43, 4.88, 14.78], [-0.85, 5.98, 14.94], [-0.21, 1.21, 15.57], [-1.25, 3.19, 15.71], [-3.92, 2.71, 15.97], [-4.96, 4.68, 16.12], [-4.32, 6.62, 16.75], [-1.74, 1.02, 16.91], [-2.37, 2.96, 17.55], [-1.33, 4.93, 17.69], [-3.84, 4.45, 17.95], [-2.8, 6.43, 18.09], [-3.43, 1.66, 18.72], [-0.85, 2.76, 18.89], [-0.21, 4.7, 19.52], [-1.25, 6.67, 19.66], [-3.92, 6.19, 19.92], [-4.96, 1.47, 20.06], [-4.32, 3.4, 20.7], [-1.74, 4.5, 20.86], [-2.39, 6.44, 21.51], [-1.34, 1.73, 21.63], [-3.83, 1.26, 21.92], [-2.81, 3.25, 22.06], [-3.47, 5.13, 22.68], [-0.91, 6.29, 22.89], [-0.23, 1.49, 23.45], [-1.26, 3.42, 23.63], [-3.88, 3.01, 24.02], [-4.97, 4.98, 24.2], [-4.17, 0.22, 24.6], [-1.54, 1.38, 25.04], [-2.44, 3.33, 25.52], [-1.37, 5.18, 25.49], [-3.78, 4.82, 26.0], [-2.71, 0.02, 25.95], [-3.31, 1.89, 26.82], [-5.58, 5.87, 6.88], [-5.34, 0.94, 7.82], [-6.39, 2.89, 7.79], [-9.11, 2.55, 8.0], [-10.25, 4.4, 8.2], [-9.37, 6.37, 8.84], [-6.84, 0.72, 9.05], [-7.6, 2.69, 9.49], [-6.49, 4.68, 9.69], [-9.01, 4.21, 10.03], [-7.96, 6.15, 10.24], [-8.63, 1.39, 10.77], [-6.05, 2.51, 10.96], [-5.39, 4.4, 11.61], [-6.41, 6.39, 11.76], [-9.09, 5.92, 12.03], [-10.13, 1.22, 12.14], [-9.49, 3.14, 12.8], [-6.91, 4.24, 12.96], [-7.54, 6.17, 13.6], [-6.5, 1.45, 13.74], [-9.01, 0.97, 14.0], [-7.97, 2.94, 14.14], [-8.6, 4.88, 14.78], [-6.02, 5.98, 14.94], [-5.38, 1.21, 15.57], [-6.42, 3.19, 15.71], [-9.09, 2.71, 15.97], [-10.13, 4.68, 16.12], [-9.49, 6.62, 16.75], [-6.91, 1.02, 16.91], [-7.54, 2.96, 17.55], [-6.5, 4.93, 17.69], [-9.01, 4.45, 17.95], [-7.97, 6.43, 18.09], [-8.6, 1.66, 18.72], [-6.02, 2.76, 18.89], [-5.38, 4.7, 19.52], [-6.42, 6.67, 19.66], [-9.09, 6.19, 19.92], [-10.13, 1.47, 20.06], [-9.49, 3.4, 20.7], [-6.91, 4.5, 20.86], [-7.54, 6.42, 21.53], [-6.49, 1.69, 21.64], [-9.0, 1.23, 21.89], [-7.96, 3.21, 22.01], [-8.64, 5.11, 22.65], [-6.04, 6.24, 22.93], [-5.35, 1.49, 23.46], [-6.39, 3.42, 23.6], [-9.05, 2.92, 23.87], [-10.18, 4.94, 24.06], [-9.39, 0.2, 24.54], [-6.72, 1.25, 24.91], [-7.64, 3.22, 25.35], [-6.52, 5.06, 25.61], [-8.99, 4.69, 25.69], [-7.95, 6.6, 25.84], [-8.33, 1.79, 26.61], [-9.35, 5.32, 37.79], [-2.41, 0.29, 37.95], [-5.52, 5.32, 37.41], [-7.42, 0.3, 36.98], [-0.49, 0.29, 36.27], [-2.99, 5.31, 36.08], [-6.37, 5.31, 34.92], [-8.33, 0.29, 34.66], [-1.06, 5.31, 34.44], [-4.3, 0.29, 34.3], [-6.47, 5.32, 32.11], [-9.88, 0.29, 31.81], [-2.56, 5.29, 31.51], [-4.5, 0.28, 31.24], [-7.8, 0.1, 30.39], [-0.15, 5.15, 30.05], [-3.51, 5.2, 29.14], [-5.42, 0.23, 28.79], [-8.59, 5.43, 28.41], [-1.47, 0.23, 28.49], [-9.35, 1.97, 37.79], [-2.41, 3.64, 37.95], [-5.52, 1.97, 37.41], [-7.42, 3.65, 36.98], [-0.49, 3.64, 36.27], [-2.99, 1.96, 36.08], [-6.37, 1.96, 34.92], [-8.33, 3.64, 34.66], [-1.06, 1.96, 34.44], [-4.3, 3.64, 34.3], [-6.51, 1.96, 32.0], [-9.77, 3.66, 31.97], [-2.6, 1.97, 31.45], [-4.53, 3.65, 31.24], [-7.84, 3.9, 30.32], [-0.26, 2.19, 30.12], [-3.49, 1.95, 28.99], [-5.49, 3.61, 28.81], [-8.52, 1.98, 28.87], [-1.47, 3.65, 28.32]], "largest_force_eV_per_A": 0.05}, "notes_on_the_results": {"warnings": ["HfO₂'s bare levels, and so the dipole, are those of its partly filled plane, and may be far from a real surface's. So may the line-up, where the crystals hardly bond."]}, "run_times": ["structure search with the learned potential PET-MAD and D3 (160 atoms): 332 s on 16 vCPUs (AMD EPYC).", "r²SCAN+rVV10 potentials and edges of a bulk crystal in our DFT code (12 atoms): 13 s on 16 vCPUs (AMD EPYC).", "HSE06 band edges of a bulk crystal in our DFT code (12 atoms): 9 s on 16 vCPUs (AMD EPYC).", "r²SCAN+rVV10 relaxation of a slab in our DFT code, 3 runs (40 to 160 atoms): 126 to 911 s each on 16 vCPUs (AMD EPYC, Intel Xeon).", "r²SCAN+rVV10 single point of a slab in our DFT code (160 atoms): 385 s on 60 vCPUs (AMD EPYC).", "r²SCAN+rVV10 single point of a slab in our DFT code, 2 runs (40 to 120 atoms): 33 to 413 s each on 16 vCPUs (AMD EPYC)."]}